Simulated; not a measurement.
{"title": "Ordered monolayers of R–PO(OH)₂ (R = dodecyl) on bare Ru(10-10)", "method": "Plane-wave PAW DFT in VASP 6.6.1, at 0 K with no vibrations. rev-vdW-DF2 relaxed the structures, and r²SCAN+rVV10, optB88-vdW and BEEF-vdW are single points on those. The three vdW-DFs use VASP's recommended PAW datasets at 500 eV, and r²SCAN+rVV10 harder ones at 600 eV. The single points have real-space projectors, a dipole correction and on a metal a finer mesh of k-points than the relaxations. Smearing is Gaussian, of 0.15 eV on a metal and otherwise 0.03, and energies are extrapolated to none. At each density, rigid molecules with extended chains were packed from random starts, the learned potential PET-MAD-S with D3 relaxed and varied the best of those, and DFT relaxed the lowest few. The free molecule is the lowest of up to four conformers, with its chain extended. A second search on the potential began from the lowest arrangements of the heads and their protons that it had found with ethyl tails.", "known_errors": "This kind of calculation missed our marks against measured monolayers, each of which was compared at its measured density, or else at the one with the lowest energy per molecule. For 33 layers the change of work function was off by 0.5 to 0.6 eV (69 to 87%, by the functional), mostly too negative, which is about as poor as guessing one value. Only 8 of those were measured from a clean face, and there rev-vdW-DF2 was off by 0.4 eV (56%). The tilts of 22 were off by 23° (109%), mostly too large. The thicknesses of 13 were off by 18%, and the densities of 18 by 19%, both mostly too small. The energies are unchecked. A second, harder search of 55 random layers found a packing over 0.1 eV lower for 3 of them, by up to 0.3 eV (16%). It moved their changes of work function, which depend strongly on the packing, by about 0.14 eV (12%) on average, and by up to 1.6 eV. Finer k-points moved 16 layers' energies by at most 0.02 eV (0.3% on average). The layer is a perfect crystal with at most three molecules in its cell, on a flat face. So small a cell can space the heads unevenly, which overstates a layer's crowding. A real layer has disordered chains, domains and pinholes, and may rebuild the face, as thiolates do on Cu, Ag and Au by binding adatoms. The search started from the stated form of the head, with acidic protons free to move, so another form may be lower. No barrier to forming the layer, or to its falling apart, was calculated. The energies leave out the entropy that a gas loses on binding, and any solvent, so they don't by themselves say which density forms. ", "face": {"name": "bare Ru(10-10)", "made": "The slab was cut from the bulk crystal, with 8 atomic layers. The lowest 4 are held at the bulk's places. It keeps the lattice constants of r²SCAN+rVV10, and was relaxed again in each layer's own cell.", "caveat": "In r²SCAN+rVV10 this slab is slightly lower with weak magnetic moments, which are probably an artefact of the functional. The values here are with no spin."}, "molecule": {"formula": "C₁₂H₂₇O₃P", "smiles": "OP(=O)(O)CCCCCCCCCCCC", "R": "dodecyl"}, "equation": "R–PO(OH)₂ → RPO₃H* + ½ H₂", "notation": "* marks what is on the face, and a negative energy is downhill from the clean face and the gas. A tilt is from the face's normal, and the thickness runs from the clean face's highest atom to each molecule's highest, both other than H, and is averaged over the cell's molecules. The change of work function is that of the vacuum level over the face, against that under the slab.", "layers": [{"molecules_per_nm²": 4.36, "area_per_molecule_Å²": 22.9, "molecules_in_the_cell": 1, "k_points": "9×9", "energy_of_the_equation_per_molecule_eV": {"rev-vdW-DF2": -3.33, "r²SCAN+rVV10": -3.53, "optB88-vdW": -3.86, "BEEF-vdW": -2.78}, "energy_per_area_in_rev-vdW-DF2_eV_per_nm²": -14.5, "change_of_work_function_eV": {"rev-vdW-DF2": -1.55, "r²SCAN+rVV10": -1.47, "optB88-vdW": -1.51, "BEEF-vdW": -1.34}, "work_function_of_the_clean_slab_eV": {"rev-vdW-DF2": 5.11, "r²SCAN+rVV10": 4.83, "optB88-vdW": 5.04, "BEEF-vdW": 4.96}, "tilt_of_each_tail_degrees": [39], "thickness_Å": 15.2, "gauche_bonds_within_the_cell's_tails": 0, "each_molecule's_bonds_to_the_face_Å": ["O–Ru 2.07, O–Ru 2.10"], "packings_relaxed_with_the_potential": 240, "DFT's_other_packings_above_it_eV_per_molecule": [0.12, 0.12]}, {"molecules_per_nm²": 3.49, "area_per_molecule_Å²": 28.7, "molecules_in_the_cell": 2, "k_points": "4×8", "energy_of_the_equation_per_molecule_eV": {"rev-vdW-DF2": -3.26, "r²SCAN+rVV10": -3.47, "optB88-vdW": -3.77, "BEEF-vdW": -2.66}, "energy_per_area_in_rev-vdW-DF2_eV_per_nm²": -11.4, "change_of_work_function_eV": {"rev-vdW-DF2": -1.27, "r²SCAN+rVV10": -1.21, "optB88-vdW": -1.24, "BEEF-vdW": -1.1}, "work_function_of_the_clean_slab_eV": {"rev-vdW-DF2": 5.05, "r²SCAN+rVV10": 4.83, "optB88-vdW": 5.04, "BEEF-vdW": 4.96}, "tilt_of_each_tail_degrees": [52, 53], "thickness_Å": 12.8, "gauche_bonds_within_the_cell's_tails": 0, "each_molecule's_bonds_to_the_face_Å": ["O–Ru 2.06, O–Ru 2.13", "O–Ru 2.06, O–Ru 2.12"], "packings_relaxed_with_the_potential": 236, "DFT's_other_packings_above_it_eV_per_molecule": [0.01, 0.09]}], "between_the_densities": {"molecules_per_nm²_with_the_lowest_energy_per_molecule": {"rev-vdW-DF2": 4.36, "r²SCAN+rVV10": 4.36, "optB88-vdW": 4.36, "BEEF-vdW": 4.36}, "one_density_is_within_0.05_eV_of_the_lowest_in_every_method": true, "energy_of_each_added_molecule_eV": {"from 3.49 to 4.36 per nm²": {"rev-vdW-DF2": -3.6, "r²SCAN+rVV10": -3.8, "optB88-vdW": -4.2, "BEEF-vdW": -3.3}}, "note": "An added molecule's energy is a small difference between two layers, which magnifies their errors several times."}, "structure_of_one_layer": {"molecules_per_nm²": 4.36, "cell_Å": [[-2.697, 4.252, 0.0], [-2.697, -4.252, 0.0], [0.0, 0.0, 48.0]], "atoms_Å": ["Ru -2.70 -3.19 1.00 held", "Ru -1.35 -1.06 1.78 held", "Ru -4.05 1.06 3.34 held", "Ru -2.70 3.19 4.11 held", "Ru -2.70 1.06 5.72", "Ru -4.05 -1.06 6.51", "Ru -1.34 1.06 8.01", "Ru -2.69 -1.05 8.79", "Ru -2.70 1.06 1.00 held", "Ru -4.05 -1.06 1.78 held", "Ru -1.35 1.06 3.34 held", "Ru -2.70 -1.06 4.11 held", "Ru -2.70 -3.19 5.72", "Ru -1.35 -1.06 6.50", "Ru -4.05 1.07 8.01", "Ru -2.70 3.18 8.78", "O -2.61 -5.53 10.87", "P -1.38 -4.94 11.60", "O -0.06 -5.15 10.85", "O -1.59 -3.40 11.92", "C -1.30 -5.70 13.23", "C -2.60 -5.61 14.04", "C -2.50 -6.36 15.37", "C -3.86 -6.52 16.06", "C -3.78 -7.27 17.39", "C -5.14 -7.52 18.03", "C -5.06 -8.26 19.36", "C -6.43 -8.52 19.99", "C -6.35 -9.25 21.34", "C -7.71 -9.51 21.98", "C -7.63 -10.20 23.34", "C -8.99 -10.45 23.97", "H -1.10 -2.72 11.37", "H -1.03 -6.76 13.04", "H -0.45 -5.24 13.76", "H -3.42 -6.03 13.45", "H -2.85 -4.55 14.22", "H -1.79 -5.84 16.05", "H -2.07 -7.36 15.19", "H -4.54 -7.06 15.38", "H -4.31 -5.52 16.22", "H -3.13 -6.70 18.10", "H -3.26 -8.24 17.23", "H -5.77 -8.10 17.32", "H -5.66 -6.55 18.17", "H -4.44 -7.68 20.07", "H -4.53 -9.22 19.22", "H -7.05 -9.12 19.29", "H -6.96 -7.56 20.13", "H -5.72 -8.66 22.03", "H -5.82 -10.21 21.20", "H -8.33 -10.12 21.29", "H -8.25 -8.55 22.09", "H -7.09 -11.16 23.22", "H -7.00 -9.59 24.02", "H -8.91 -10.96 24.94", "H -9.63 -11.06 23.32", "H -9.52 -9.49 24.15"]}, "run_times": ["rev-vdW-DF2 relaxation of a molecule in VASP, with the learned potential PET-MAD-S choosing the steps, 4 runs (43 atoms): 391 to 605 s each on 32 vCPUs (AMD EPYC, Intel Xeon).", "single points of a molecule in VASP, in rev-vdW-DF2, optB88-vdW, BEEF-vdW (43 atoms): 412 s on 32 vCPUs (AMD EPYC).", "single points of a molecule in VASP, in r²SCAN+rVV10 (43 atoms): 683 s on 32 vCPUs (AMD EPYC).", "rev-vdW-DF2 relaxation of a molecule in VASP, with the learned potential PET-MAD-S choosing the steps (2 atoms): 160 s on 8 vCPUs (AMD EPYC).", "single points of a molecule in VASP, in rev-vdW-DF2, optB88-vdW, BEEF-vdW (2 atoms): 206 s on 8 vCPUs (AMD EPYC).", "single points of a molecule in VASP, in r²SCAN+rVV10 (2 atoms): 183 s on 8 vCPUs (AMD EPYC).", "search over packings with the learned potential PET-MAD-S and D3, 6 runs (28 to 58 atoms): 136 to 635 s each on 16 vCPUs (AMD EPYC, Intel Xeon).", "rev-vdW-DF2 relaxation in VASP, with the learned potential PET-MAD-S choosing the steps, 6 runs (58 to 124 atoms): 1,577 to 8,093 s each on 32 vCPUs (AMD EPYC, Intel Xeon).", "rev-vdW-DF2 relaxation in VASP, with the learned potential PET-MAD-S choosing the steps, 5 runs (16 to 40 atoms): 942 to 3,718 s each on 16 vCPUs (AMD EPYC, Intel Xeon).", "single points in VASP, in rev-vdW-DF2, optB88-vdW, BEEF-vdW, 3 runs (58 to 124 atoms): 2,521 to 13,558 s each on 32 vCPUs (AMD EPYC).", "single points in VASP, in r²SCAN+rVV10, 4 runs (16 to 124 atoms): 3,133 to 18,793 s each on 32 vCPUs (AMD EPYC).", "single points in VASP, in rev-vdW-DF2, with spin, 2 runs (58 to 124 atoms): 1,452 to 3,650 s each on 32 vCPUs (AMD EPYC).", "single points in VASP, in rev-vdW-DF2, optB88-vdW, BEEF-vdW, 3 runs (16 to 40 atoms): 7,306 to 12,975 s each on 16 vCPUs (AMD EPYC, Intel Xeon).", "search over packings with the learned potential PET-MAD-S and D3, 6 runs (64 to 124 atoms): 329 to 872 s each on 32 vCPUs (AMD EPYC)."]}